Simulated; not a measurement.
{"formula": "ZrNi12In3", "space_group": "P4/mmm", "property": "orbital make-up of the electronic states", "method": {"name": "r²SCAN, with Löwdin's projections of the states", "program": "our DFT code", "known_error": "In our tests on 61 crystals, our DFT code and VASP agreed within 0.05 eV on a centre and 1 point on a share nine times in ten, but another choice of orbitals often changes a share by 10 to 60% of itself, and typically moves a centre by 0.1 eV, or by 0.3 for an early metal's d and 0.7 for a metal's p."}, "notes": ["Our DFT code projects the states on free atoms' orbitals, made orthogonal by Löwdin's method, and our own script averages over energy, so counts and shares are approximate.", "A shell's centre is the mean energy of the middle 80% of its filled states, over all its element's atoms, and its marks are the means around their 10% and 90% points. Its count includes its share of the bonds, so a formally empty shell has one too.", "Energies are from the Fermi level, and states are counted down to −12 eV, or −17 for Zr 4d, In 5s and In 5p. A shell may have gaps between its marks, so its centre is a mean and needn't be a level. Weight in a distant band can pull a mark far out, and the centre too.", "Densities of states are of both spins, and are converged to about 5%, except beside narrow peaks and in dips. Those at the Fermi level are averaged over about 0.1 eV, so beside a steep edge they take in its tail.", "The rest of the states lies in shells that aren't named, such as most elements' outer s, or in no orbital, as between the atoms. Most metals' empty p shells aren't projected on, so their neighbours' counts and shares take in part of that weight.", "These states are calculated without spin–orbit coupling, which would split In 5p."], "caution": "The crystal's structure or ground state is in some doubt; see the notes after the results.", "values": {"filled_shells": {"Zr 4d": {"electrons_per_atom": 3.3, "centre_eV": -2.98, "lower_mark_eV": -4.6, "upper_mark_eV": -1.0}, "Ni 3d": {"electrons_per_atom": 8.9, "centre_eV": -1.77, "lower_mark_eV": -3.3, "upper_mark_eV": -0.6}, "In 5s": {"electrons_per_atom": 1.3, "centre_eV": -6.64, "lower_mark_eV": -9.1, "upper_mark_eV": -2.0}, "In 5p": {"electrons_per_atom": 2.5, "centre_eV": -4.04, "lower_mark_eV": -7.1, "upper_mark_eV": -1.6}}, "states_at_the_fermi_level_per_eV_per_atom": 0.7, "mean_states_per_eV_per_atom_in_ranges_from_the_fermi_level": {"−1.5 to 0 eV": 2.14, "−0.3 to 0 eV": 0.66, "0 to 0.3 eV": 0.59, "0 to 1.5 eV": 0.46}, "shares_at_the_fermi_level_percent": {"Ni 3d": 87, "In 5p": 4, "In 5s": 2, "Zr 4d": 2, "the rest": 6}, "states_at_the_fermi_level_per_eV_per_atom_of_its_element": {"Zr 4d": 0.19, "Ni 3d": 0.81, "In 5s": 0.077, "In 5p": 0.13}}, "structure": {"cell": {"a": 3.709, "c": 14.741}, "sites": [["Zr", "1a", 0, 0, 0], ["Ni", "1c", 0.5, 0.5, 0], ["Ni", "1d", 0.5, 0.5, 0.5], ["Ni", "2h", 0.5, 0.5, 0.2506], ["Ni", "4i", 0, 0.5, 0.1254], ["Ni", "4i", 0, 0.5, 0.375], ["In", "1b", 0, 0, 0.5], ["In", "2g", 0, 0, 0.2506]], "relaxed_in": "r²SCAN", "starting_structure": "a guess, made by putting other elements into a structure that a learned potential had relaxed, and scaling its cell"}, "ground_state": {"method": "r²SCAN", "program": "our DFT code", "energy_above_hull_meV_per_atom": 58, "magnetic_order": "ferromagnetic", "kind_of_order_is_decided_in_this_method": false}, "notes_on_the_results": {"notes": ["Within 1.5 eV of the Fermi level the density of states, per eV and atom and averaged over about 0.1 eV, is highest (3.34) at −1.25 eV. Within 1.5 eV of the Fermi level it is lowest (0.28) at +0.45 eV.", "The remaining notes are on the crystal's structure and ground state.", "The magnetic order is undecided, since the lowest states are too close to rank with confidence. DFT often gives a metal weak moments that the real one lacks, so this one's may not be real."]}, "run_times": {"this_property": ["Our DFT code, r²SCAN single point with density of states (16 atoms, 300 k-points, 1,620-point k-mesh for the density of states, spin-polarised): 2.0 min on 16 vCPUs (Intel Xeon)."]}}